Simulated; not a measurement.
{"formula": "AgSeF5", "space_group": "Pnma", "property": "orbital make-up of the electronic states", "method": {"name": "r²SCAN+rVV10, with Löwdin's projections of the states", "program": "our DFT code", "known_error": "In our tests on 61 crystals, our DFT code and VASP agreed within 0.05 eV on a centre and 1 point on a share nine times in ten, but another choice of orbitals often changes a share by 10 to 60% of itself, and typically moves a centre by 0.1 eV, or by 0.3 for an early metal's d and 0.7 for a metal's p."}, "notes": ["Our DFT code projects the states on free atoms' orbitals, made orthogonal by Löwdin's method, and our own script averages over energy, so counts and shares are approximate.", "A shell's centre is the mean energy of the middle 80% of its filled states, over all its element's atoms, and its marks are the means around their 10% and 90% points. Its count includes its share of the bonds, so a formally empty shell has one too.", "What a shell has below the lowest energy that is counted, as in the 2s bands of N, O and F, is left out, so its count can be short.", "Energies are from the valence-band top, and states are counted down to −12 eV. A shell may have gaps between its marks, so its centre is a mean and needn't be a level. Weight in a distant band can pull a mark far out, and the centre too.", "The shares of the highest filled and the lowest empty state are means over any states that are degenerate with them. Those within 0.3 eV can differ, since a flatter band nearby can outweigh that state.", "These states are calculated without spin–orbit coupling, which would split Se 4p.", "The remaining notes are on the crystal's structure and ground state.", "r²SCAN+rVV10 puts Cu's and Ag's filled d levels too high, so such a compound's gap is typically 1 to 2 eV too narrow, and can close."], "caution": "Some of these results are doubtful; see the notes after them.", "values": {"filled_shells": {"Ag 4d": {"electrons_per_atom": 10.0, "centre_eV": -0.33, "lower_mark_eV": -1.5, "upper_mark_eV": -0.1}, "Se 4p": {"electrons_per_atom": 1.7, "centre_eV": -6.46, "lower_mark_eV": -7.4, "upper_mark_eV": -1.9}, "F 2p": {"electrons_per_atom": 5.4, "centre_eV": -4.01, "lower_mark_eV": -6.8, "upper_mark_eV": -2.3}}, "shares_within_0.3_eV_of_the_valence_band_top_percent": {"Ag 4d": 88, "F 2p": 10, "Se 4p": 1, "the rest": 1}, "shares_within_0.3_eV_of_the_conduction_band_bottom_percent": {"Se 4p": 40, "F 2p": 18, "the rest": 42}, "shares_of_the_highest_filled_state_percent": {"Ag 4d": 85, "F 2p": 14}, "shares_of_the_lowest_empty_state_percent": {"Se 4p": 39, "F 2p": 17, "the rest": 44}}, "structure": {"cell": {"a": 15.586, "b": 5.551, "c": 4.358}, "sites": [["Ag", "4c", 0.0617, 0.25, 0.2156], ["Se", "4c", 0.3469, 0.25, 0.0699], ["F", "4c", 0.4324, 0.25, 0.8093], ["F", "8d", 0.082, 0.5083, 0.7524], ["F", "8d", 0.195, 0.5174, 0.3152]], "relaxed_in": "r²SCAN+rVV10", "starting_structure": "a guess, made by putting other elements into another crystal's structure, and relaxing or resizing it with learned potentials"}, "ground_state": {"method": "r²SCAN+rVV10", "program": "our DFT code", "energy_above_hull_meV_per_atom": 0, "magnetic_order": "none"}, "notes_on_the_results": {"notes": ["The rest of the states lies in shells that aren't named, such as most elements' outer s, or in no orbital, as between the atoms. At the conduction-band bottom it is so large that the named shells are a poor description. Most metals' empty p shells aren't projected on, so their neighbours' counts and shares take in part of that weight.", "The remaining notes are on the crystal's structure and ground state.", "An estimate puts this formula's other structure higher. It rests on a stored DFT result in our DFT code's r²SCAN, shifted by a fit to the scale of our DFT code's r²SCAN+rVV10. Only the shift depends on a structure that a learned potential relaxed."]}, "run_times": {"this_property": ["Our DFT code, r²SCAN+rVV10 single point with density of states (28 atoms, 90 k-points, 520-point k-mesh for the density of states): 65 s on 16 vCPUs (Intel Xeon)."]}}